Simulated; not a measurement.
{"material": "Cmcm InPO₄(010) on P4₂/mnm MgF₂(101)", "family": "junctions of semiconductors and insulators", "design": {"substrate": "MgF2", "film": "InPO4", "fit": 1}, "method": "One abrupt interface between two stoichiometric slabs in vacuum, at 0 K, with the film strained to the substrate. Indices are on the axes of each space group's standard setting. Each crystal was relaxed beforehand in r²SCAN+rVV10 in VASP. The learned potential PET-MAD ranked its faces and endings, and with D3 chose the arrangement, and but for magnetic metals and some other magnets set the film's thinning and inner displacements and each slab's far face, which DFT holds as they are. r²SCAN+rVV10 in our DFT code (PAW, 480 eV, dipole correction) relaxed up to 6 Å on each side of the interface, and the same atoms of each slab alone, for up to three pairs of endings. The values are those of the pair with the highest work of separation less the cost of its two cuts, which is the potential's less what the bare slabs gain in DFT. Band edges are those of the unstrained bulk crystals in HSE06, plus any spin–orbit shift from r²SCAN in VASP, lined up by the atoms' potentials in each slab's middle, and followed to the interface along any field there.", "check_against_measurements": {"summary": "The valence offsets were compared with published measurements on 103 pairs, whatever face was measured, and the conduction offsets on 40, many of them derived from measured gaps. They were 0.91 and 0.93 eV off (root mean square). Half of the valence offsets were within 0.38 eV, but 19 missed by over 1 eV, and the worst by 3.9 eV. Sorted afterwards, those with a face that is said to be made neutral by a partly filled plane, or with a warning of a field, did no better than predicting no change, and those with a gap of over 6 eV were about 1.2 eV off. The work and the dipole are unchecked. About a fifth of the library was added after this comparison: most of its magnets, ordered alloys and semimetals, every crystal of over 24 atoms, and those with Pr, Nd or a noble gas.", "properties": {"valence offset": {"bar": "missed, with a mean error in a change of 0.92 eV, against a bar of 0.35 and 1.76 for predicting no change", "least_change_taken_as_resolved": "0.95 eV"}, "conduction offset": {"bar": "missed, with a mean error in a change of 0.70 eV, against a bar of 0.35 and 1.42 for predicting no change", "least_change_taken_as_resolved": "0.95 eV"}}}, "warnings": ["Nothing tests how far the two crystals would react in time, or whether this interface could be grown. Other faces, endings or oxygen contents can give very different values."], "caution": "Some of these results are doubtful; see the notes after them.", "substrate": {"formula": "MgF2", "space_group": "P4_2/mnm", "lattice_lengths_A": [4.586, 4.586, 3.027], "face": "(101)", "cells_in_the_ending": 1, "outer_planes_before_relaxing": "F₂, Mg₂ at 0.8 Å, F₂ at 1.5 Å, F₂ at 2.5 Å", "on_the_relaxed_bare_face": "each element's outermost atom lies at a depth of 0.0 Å for F and 0.8 Å for Mg", "hse06_gap_eV": 9.63, "r2scan_rvv10_gap_without_spin_orbit_coupling_eV": 8.14, "spin_orbit_coupling_included": false, "bare_ionisation_energy_eV": 10.64, "bare_electron_affinity_eV": 1.01}, "film": {"formula": "InPO4", "space_group": "Cmcm", "lattice_lengths_A": [5.329, 7.944, 6.783], "face": "(010)", "cells_in_the_ending": 1, "outer_planes_before_relaxing": "O₂, P at 0.8 Å, In₂O₂ at 1.8 Å, O₂ at 2.2 Å", "on_the_relaxed_bare_face": "each element's outermost atom lies at a depth of 0.0 Å for O, 1.0 Å for P and 2.1 Å for In", "note": "The lattice lengths are the unstrained crystal's, and the bare levels the strained film's.", "hse06_gap_eV": 4.53, "r2scan_rvv10_gap_without_spin_orbit_coupling_eV": 3.34, "spin_orbit_coupling_included": true, "bare_ionisation_energy_eV": 9.97, "bare_electron_affinity_eV": 5.44}, "fit": "2 cells of InPO₄(010) on 3 of MgF₂(101), with [100] along [10-1], in 75.6 Å² and 264 atoms; the film is strained by +3.1% and +1.4% in the plane and −2.1% along its normal", "values": {"valence_offset_eV": 1.6, "conduction_offset_eV": -3.5, "work_of_separation_J_per_m2": 0.78, "shortest_distance_across_A": 1.91, "interface_dipole_eV": 0.93, "alignment": "straddling (type I), with the lower conduction edge in InPO₄ and the higher valence edge in InPO₄"}, "standard_errors": {}, "definitions": {"valence_offset_eV": "The film's valence edge less the substrate's.", "conduction_offset_eV": "The film's conduction edge less the substrate's.", "work_of_separation_J_per_m2": "The energy to part the interface into two relaxed slabs, with the film still strained.", "shortest_distance_across_A": "The shortest distance between an atom of the substrate and one of the film.", "interface_dipole_eV": "How far joining raises the film's levels against the substrate's, from where a common vacuum level puts them."}, "search": ["the learned potential PET-MAD, with D3's dispersion, relaxed 32 placings, and has a work of separation of 0.57 J/m² for this one", "MgF₂ ends, before relaxing and in one cell of its face, in F₂, Mg₂ at 0.8 Å, F₂ at 1.5 Å, F₂ at 2.5 Å", "InPO₄ ends, before relaxing and in one cell of its face, in O₂, P at 0.8 Å, In₂O₂ at 1.8 Å, O₂ at 2.2 Å"], "other_endings": [], "bonding": "shortest distance across 1.91 Å (O–Mg, the film's atom first); contacts within 1.17 times their covalent radii and 0.7 Å of both atoms' shortest: O–Mg 2.6 per nm² at 1.91–1.97 Å, In–F 1.3 per nm² at 2.06 Å", "structure": {"cell_A": [[0.0, 5.495, 0.0], [-13.759, 0.0, 0.0], [0.0, 0.0, 53.76]], "symbols": "F F Mg Mg F F F F Mg Mg F F F F Mg Mg F F F F Mg Mg F F F F Mg Mg F F F F Mg Mg F F F F Mg Mg F F F F Mg Mg F F F F Mg Mg F F F F Mg Mg F F F F Mg Mg F F F F Mg Mg F F F F Mg Mg F F F F Mg Mg F F F F Mg Mg F F F F Mg Mg F F F F Mg Mg F F F F Mg Mg F F F F Mg Mg F F F F Mg Mg F F F F Mg Mg F F F F Mg Mg F F F F Mg Mg F F F F Mg Mg F F O O P O O In In O O P O O O O P O O In In O O P O O O O P O O In In O O P O O O O P O O In In O O P O O O O P O O In In O O P O O O O P O O In In O O P O O O O P O O In In O O P O O O O P O O In In O O P O O O O P O O In In O O P O O O O P O O In In O O P O O", "substrate_atoms": 144, "positions_from_the_learned_potential_A": [[-7.79, 5.0, 6.72], [-8.26, 2.26, 6.72], [-9.04, 0.72, 7.51], [-7.01, 3.47, 7.51], [-5.99, 1.84, 8.17], [-5.48, 4.58, 8.18], [-7.78, 3.35, 9.3], [-8.27, 0.6, 9.3], [-9.19, 4.5, 10.01], [-6.86, 1.75, 10.01], [-5.98, 0.16, 10.77], [-5.48, 2.9, 10.77], [-7.78, 1.68, 11.78], [-8.27, 4.43, 11.78], [-9.17, 2.84, 12.55], [-6.88, 0.09, 12.55], [-5.97, 4.0, 13.31], [-5.49, 1.25, 13.31], [-7.78, 0.01, 14.31], [-8.27, 2.76, 14.31], [-9.17, 1.17, 15.07], [-6.88, 3.92, 15.07], [-5.97, 2.33, 15.84], [-5.49, 5.08, 15.84], [-7.78, 3.84, 16.84], [-8.27, 1.1, 16.84], [-9.17, 5.0, 17.6], [-6.88, 2.25, 17.6], [-5.97, 0.66, 18.36], [-5.49, 3.41, 18.36], [-7.78, 2.18, 19.36], [-8.27, 4.92, 19.36], [-9.17, 3.33, 20.13], [-6.88, 0.59, 20.13], [-6.01, 4.47, 20.87], [-5.47, 1.73, 20.85], [-7.79, 0.52, 21.89], [-8.31, 3.28, 21.9], [-9.16, 1.69, 22.72], [-6.92, 4.41, 22.68], [-6.06, 2.76, 23.34], [-5.48, 0.08, 23.3], [-7.76, 4.35, 24.47], [-8.24, 1.55, 24.52], [-9.26, 5.44, 25.19], [-6.77, 2.7, 25.27], [-5.83, 1.09, 26.03], [-5.24, 3.79, 25.6], [-3.21, 5.0, 6.72], [-3.68, 2.26, 6.72], [-4.46, 0.72, 7.51], [-2.42, 3.47, 7.51], [-1.4, 1.84, 8.17], [-0.9, 4.58, 8.18], [-3.2, 3.35, 9.3], [-3.68, 0.6, 9.3], [-4.61, 4.5, 10.01], [-2.27, 1.75, 10.01], [-1.4, 0.16, 10.77], [-0.9, 2.9, 10.77], [-3.2, 1.68, 11.78], [-3.68, 4.43, 11.78], [-4.59, 2.84, 12.55], [-2.29, 0.09, 12.55], [-1.39, 4.0, 13.31], [-0.9, 1.25, 13.31], [-3.2, 0.01, 14.31], [-3.68, 2.76, 14.31], [-4.59, 1.17, 15.07], [-2.29, 3.92, 15.07], [-1.39, 2.33, 15.84], [-0.9, 5.08, 15.84], [-3.2, 3.84, 16.84], [-3.68, 1.1, 16.84], [-4.59, 5.0, 17.6], [-2.29, 2.25, 17.6], [-1.39, 0.66, 18.36], [-0.9, 3.41, 18.36], [-3.2, 2.18, 19.36], [-3.68, 4.92, 19.36], [-4.59, 3.33, 20.13], [-2.29, 0.59, 20.13], [-1.41, 4.48, 20.84], [-0.88, 1.73, 20.87], [-3.2, 0.53, 21.87], [-3.69, 3.28, 21.88], [-4.59, 1.7, 22.64], [-2.28, 4.43, 22.61], [-1.36, 2.84, 23.35], [-0.88, 0.1, 23.3], [-3.11, 4.4, 24.38], [-3.68, 1.62, 24.42], [-4.65, 5.45, 25.04], [-2.2, 2.75, 25.13], [-1.42, 1.18, 25.88], [-1.05, 4.05, 25.92], [-12.38, 5.0, 6.72], [-12.85, 2.26, 6.72], [-13.63, 0.72, 7.51], [-11.6, 3.47, 7.51], [-10.57, 1.84, 8.17], [-10.07, 4.58, 8.18], [-12.37, 3.35, 9.3], [-12.86, 0.6, 9.3], [-0.02, 4.5, 10.01], [-11.45, 1.75, 10.01], [-10.57, 0.16, 10.77], [-10.07, 2.9, 10.77], [-12.37, 1.68, 11.78], [-12.85, 4.43, 11.78], [0.0, 2.84, 12.55], [-11.47, 0.09, 12.55], [-10.56, 4.0, 13.31], [-10.08, 1.25, 13.31], [-12.37, 0.01, 14.31], [-12.85, 2.76, 14.31], [0.0, 1.17, 15.07], [-11.47, 3.92, 15.07], [-10.56, 2.33, 15.84], [-10.08, 5.08, 15.84], [-12.37, 3.84, 16.84], [-12.85, 1.1, 16.84], [0.0, 5.0, 17.6], [-11.47, 2.25, 17.6], [-10.56, 0.66, 18.36], [-10.08, 3.41, 18.36], [-12.37, 2.18, 19.36], [-12.85, 4.92, 19.36], [0.0, 3.33, 20.13], [-11.47, 0.59, 20.13], [-10.57, 4.48, 20.89], [-10.07, 1.74, 20.9], [-12.34, 0.51, 21.9], [-12.84, 3.28, 21.88], [-13.69, 1.69, 22.67], [-11.46, 4.4, 22.72], [-10.58, 2.8, 23.49], [-10.07, 0.08, 23.41], [-12.4, 4.34, 24.48], [-12.84, 1.56, 24.48], [-0.13, 5.47, 25.09], [-11.42, 2.72, 25.41], [-10.45, 1.16, 26.11], [-10.09, 3.97, 25.99], [-11.24, 3.31, 47.04], [-8.77, 2.76, 46.24], [-10.23, 3.24, 45.98], [-10.6, 2.07, 44.89], [-10.13, 4.7, 45.25], [-11.89, 0.37, 44.72], [-1.76, 1.09, 44.9], [-13.5, 4.5, 44.75], [-13.51, 1.87, 44.67], [-13.51, 3.23, 43.84], [-12.26, 3.25, 42.99], [-1.07, 3.18, 43.05], [-11.44, 0.44, 42.71], [-8.83, 0.45, 42.95], [-10.07, 0.45, 42.05], [-10.0, 4.64, 41.2], [-10.02, 1.77, 41.2], [-11.73, 3.2, 40.98], [-1.41, 3.21, 40.98], [-13.46, 1.77, 40.76], [-13.44, 4.64, 40.76], [-13.45, 0.46, 39.9], [-12.14, 0.44, 39.12], [-0.99, 0.46, 39.12], [-11.31, 3.21, 38.96], [-8.7, 3.19, 38.95], [-10.01, 3.2, 38.18], [-10.0, 1.89, 37.31], [-10.02, 4.51, 37.31], [-11.73, 0.45, 37.09], [-1.41, 0.46, 37.09], [-13.46, 4.51, 36.87], [-13.44, 1.89, 36.87], [-13.45, 3.2, 36.01], [-12.14, 3.19, 35.23], [-0.99, 3.21, 35.23], [-11.31, 0.46, 35.07], [-8.7, 0.44, 35.07], [-10.01, 0.46, 34.29], [-10.0, 4.64, 33.42], [-10.02, 1.77, 33.42], [-11.73, 3.2, 33.2], [-1.41, 3.21, 33.2], [-13.46, 1.77, 32.98], [-13.44, 4.64, 32.98], [-13.39, 0.45, 32.13], [-12.04, 0.44, 31.44], [-0.88, 0.38, 31.26], [-11.3, 3.25, 31.14], [-8.73, 3.16, 31.13], [-10.02, 3.24, 30.34], [-10.02, 1.93, 29.4], [-10.01, 4.55, 29.45], [-11.73, 0.28, 29.4], [-1.39, 0.85, 29.33], [-13.39, 4.49, 28.85], [-13.01, 1.89, 29.3], [-13.45, 3.01, 28.23], [-12.56, 2.92, 27.05], [-1.18, 2.6, 28.15], [-4.36, 3.31, 47.04], [-1.89, 2.76, 46.24], [-3.35, 3.24, 45.98], [-3.72, 2.07, 44.89], [-3.25, 4.7, 45.25], [-5.01, 0.37, 44.72], [-8.64, 1.09, 44.9], [-6.62, 4.5, 44.75], [-6.63, 1.87, 44.67], [-6.63, 3.23, 43.84], [-5.38, 3.25, 42.99], [-7.95, 3.18, 43.05], [-4.56, 0.44, 42.71], [-1.96, 0.45, 42.95], [-3.19, 0.45, 42.05], [-3.12, 4.64, 41.2], [-3.14, 1.77, 41.2], [-4.85, 3.2, 40.98], [-8.29, 3.21, 40.98], [-6.58, 1.77, 40.76], [-6.56, 4.64, 40.76], [-6.57, 0.46, 39.9], [-5.26, 0.44, 39.12], [-7.87, 0.46, 39.12], [-4.43, 3.21, 38.96], [-1.82, 3.19, 38.95], [-3.13, 3.2, 38.18], [-3.12, 1.89, 37.31], [-3.14, 4.51, 37.31], [-4.85, 0.45, 37.09], [-8.29, 0.46, 37.09], [-6.58, 4.51, 36.87], [-6.56, 1.89, 36.87], [-6.57, 3.2, 36.01], [-5.26, 3.19, 35.23], [-7.87, 3.21, 35.23], [-4.43, 0.46, 35.07], [-1.82, 0.44, 35.07], [-3.13, 0.46, 34.29], [-3.12, 4.64, 33.42], [-3.14, 1.77, 33.42], [-4.85, 3.2, 33.2], [-8.29, 3.21, 33.2], [-6.58, 1.77, 32.98], [-6.56, 4.64, 32.98], [-6.62, 0.46, 32.14], [-5.38, 0.52, 31.27], [-7.99, 0.46, 31.48], [-4.41, 3.4, 31.15], [-1.85, 3.04, 31.13], [-3.14, 3.26, 30.33], [-3.33, 1.9, 29.49], [-2.96, 4.63, 29.54], [-4.89, 0.25, 29.31], [-8.28, 0.77, 29.47], [-7.12, 4.58, 29.26], [-6.53, 2.0, 29.07], [-6.56, 3.44, 28.32], [-5.1, 3.94, 28.2], [-7.42, 3.26, 27.11]], "relaxed_positions_A": [[-7.79, 5.0, 6.72], [-8.26, 2.26, 6.72], [-9.04, 0.72, 7.51], [-7.01, 3.47, 7.51], [-5.99, 1.84, 8.17], [-5.48, 4.58, 8.18], [-7.78, 3.35, 9.3], [-8.27, 0.6, 9.3], [-9.19, 4.5, 10.01], [-6.86, 1.75, 10.01], [-5.98, 0.16, 10.77], [-5.48, 2.9, 10.77], [-7.78, 1.68, 11.78], [-8.27, 4.43, 11.78], [-9.17, 2.84, 12.55], [-6.88, 0.09, 12.55], [-5.97, 4.0, 13.31], [-5.49, 1.25, 13.31], [-7.78, 0.01, 14.31], [-8.27, 2.76, 14.31], [-9.17, 1.17, 15.07], [-6.88, 3.92, 15.07], [-5.97, 2.33, 15.84], [-5.49, 5.08, 15.84], [-7.78, 3.84, 16.84], [-8.27, 1.1, 16.84], [-9.17, 5.0, 17.6], [-6.88, 2.25, 17.6], [-5.97, 0.66, 18.36], [-5.49, 3.41, 18.36], [-7.78, 2.18, 19.36], [-8.27, 4.92, 19.36], [-9.17, 3.33, 20.13], [-6.88, 0.59, 20.13], [-5.95, 4.53, 20.91], [-5.5, 1.77, 20.93], [-7.8, 0.57, 21.89], [-8.24, 3.29, 21.87], [-9.18, 1.75, 22.67], [-6.88, 4.51, 22.65], [-6.01, 2.93, 23.49], [-5.51, 0.18, 23.51], [-8.01, 4.45, 24.25], [-8.31, 1.64, 24.48], [-9.39, 5.52, 25.11], [-7.07, 3.04, 25.14], [-4.03, 0.34, 27.18], [-6.04, 4.53, 25.88], [-3.21, 5.0, 6.72], [-3.68, 2.26, 6.72], [-4.46, 0.72, 7.51], [-2.42, 3.47, 7.51], [-1.4, 1.84, 8.17], [-0.9, 4.58, 8.18], [-3.2, 3.35, 9.3], [-3.68, 0.6, 9.3], [-4.61, 4.5, 10.01], [-2.27, 1.75, 10.01], [-1.4, 0.16, 10.77], [-0.9, 2.9, 10.77], [-3.2, 1.68, 11.78], [-3.68, 4.43, 11.78], [-4.59, 2.84, 12.55], [-2.29, 0.09, 12.55], [-1.39, 4.0, 13.31], [-0.9, 1.25, 13.31], [-3.2, 0.01, 14.31], [-3.68, 2.76, 14.31], [-4.59, 1.17, 15.07], [-2.29, 3.92, 15.07], [-1.39, 2.33, 15.84], [-0.9, 5.08, 15.84], [-3.2, 3.84, 16.84], [-3.68, 1.1, 16.84], [-4.59, 5.0, 17.6], [-2.29, 2.25, 17.6], [-1.39, 0.66, 18.36], [-0.9, 3.41, 18.36], [-3.2, 2.18, 19.36], [-3.68, 4.92, 19.36], [-4.59, 3.33, 20.13], [-2.29, 0.59, 20.13], [-1.43, 4.48, 20.89], [-0.91, 1.75, 20.9], [-3.22, 0.56, 21.94], [-3.72, 3.29, 21.93], [-4.61, 1.73, 22.73], [-2.34, 4.43, 22.68], [-1.41, 2.84, 23.42], [-0.9, 0.07, 23.34], [-3.24, 4.34, 24.52], [-3.79, 1.71, 24.62], [-4.56, 5.53, 25.32], [-2.17, 2.74, 25.23], [-1.4, 1.13, 25.81], [-1.01, 4.05, 25.98], [-12.38, 5.0, 6.72], [-12.85, 2.26, 6.72], [-13.63, 0.72, 7.51], [-11.6, 3.47, 7.51], [-10.57, 1.84, 8.17], [-10.07, 4.58, 8.18], [-12.37, 3.35, 9.3], [-12.86, 0.6, 9.3], [-0.02, 4.5, 10.01], [-11.45, 1.75, 10.01], [-10.57, 0.16, 10.77], [-10.07, 2.9, 10.77], [-12.37, 1.68, 11.78], [-12.85, 4.43, 11.78], [0.0, 2.84, 12.55], [-11.47, 0.09, 12.55], [-10.56, 4.0, 13.31], [-10.08, 1.25, 13.31], [-12.37, 0.01, 14.31], [-12.85, 2.76, 14.31], [0.0, 1.17, 15.07], [-11.47, 3.92, 15.07], [-10.56, 2.33, 15.84], [-10.08, 5.08, 15.84], [-12.37, 3.84, 16.84], [-12.85, 1.1, 16.84], [0.0, 5.0, 17.6], [-11.47, 2.25, 17.6], [-10.56, 0.66, 18.36], [-10.08, 3.41, 18.36], [-12.37, 2.18, 19.36], [-12.85, 4.92, 19.36], [0.0, 3.33, 20.13], [-11.47, 0.59, 20.13], [-10.57, 4.49, 20.91], [-10.09, 1.77, 20.9], [-12.4, 0.51, 21.87], [-12.87, 3.28, 21.91], [-13.74, 1.69, 22.68], [-11.5, 4.43, 22.69], [-10.55, 2.89, 23.49], [-10.19, 0.21, 23.37], [-12.34, 4.36, 24.52], [-12.82, 1.57, 24.45], [-0.09, 5.46, 25.1], [-11.38, 2.74, 25.39], [-10.5, 1.15, 26.14], [-9.95, 3.95, 26.01], [-11.14, 2.91, 46.94], [-8.67, 2.36, 46.13], [-10.12, 2.84, 45.88], [-10.5, 1.67, 44.78], [-10.02, 4.3, 45.15], [-11.79, -0.03, 44.62], [-1.66, 0.69, 44.8], [-13.4, 4.1, 44.65], [-13.4, 1.47, 44.57], [-13.41, 2.83, 43.73], [-12.15, 2.85, 42.88], [-0.96, 2.78, 42.95], [-11.34, 0.04, 42.6], [-8.73, 0.05, 42.84], [-9.97, 0.05, 41.95], [-9.9, 4.24, 41.09], [-9.92, 1.37, 41.09], [-11.63, 2.8, 40.88], [-1.31, 2.81, 40.87], [-13.36, 1.37, 40.66], [-13.33, 4.24, 40.66], [-13.34, 0.05, 39.79], [-12.04, 0.04, 39.01], [-0.89, 0.06, 39.01], [-11.21, 2.81, 38.85], [-8.6, 2.79, 38.85], [-9.91, 2.8, 38.07], [-9.9, 1.49, 37.2], [-9.92, 4.11, 37.2], [-11.63, 0.05, 36.99], [-1.31, 0.06, 36.99], [-13.36, 4.11, 36.77], [-13.33, 1.49, 36.77], [-13.34, 2.8, 35.9], [-12.04, 2.79, 35.12], [-0.89, 2.81, 35.12], [-11.21, 0.06, 34.96], [-8.6, 0.04, 34.96], [-9.91, 0.05, 34.18], [-9.9, 4.24, 33.32], [-9.92, 1.37, 33.31], [-11.63, 2.8, 33.1], [-1.31, 2.81, 33.1], [-13.36, 1.37, 32.88], [-13.33, 4.24, 32.88], [-13.31, 0.05, 32.02], [-11.96, 0.02, 31.33], [-0.8, 0.05, 31.16], [-11.19, 2.73, 31.08], [-8.63, 2.83, 31.04], [-9.92, 2.77, 30.25], [-9.87, 1.46, 29.35], [-10.04, 4.12, 29.39], [-11.64, 0.04, 29.3], [-1.3, 0.46, 29.2], [-13.39, 4.29, 28.82], [-12.89, 1.68, 29.21], [-13.4, 2.79, 28.19], [-12.51, 2.83, 27.01], [-1.1, 2.32, 28.09], [-4.26, 2.91, 46.94], [-1.79, 2.36, 46.13], [-3.24, 2.84, 45.88], [-3.62, 1.67, 44.78], [-3.14, 4.3, 45.15], [-4.91, -0.03, 44.62], [-8.54, 0.69, 44.8], [-6.52, 4.1, 44.65], [-6.53, 1.47, 44.57], [-6.53, 2.83, 43.73], [-5.27, 2.85, 42.88], [-7.84, 2.78, 42.95], [-4.46, 0.04, 42.6], [-1.85, 0.05, 42.84], [-3.09, 0.05, 41.95], [-3.02, 4.24, 41.09], [-3.04, 1.37, 41.09], [-4.75, 2.8, 40.88], [-8.19, 2.81, 40.87], [-6.48, 1.37, 40.66], [-6.46, 4.24, 40.66], [-6.46, 0.05, 39.79], [-5.16, 0.04, 39.01], [-7.77, 0.06, 39.01], [-4.33, 2.81, 38.85], [-1.72, 2.79, 38.85], [-3.03, 2.8, 38.07], [-3.02, 1.49, 37.2], [-3.04, 4.11, 37.2], [-4.75, 0.05, 36.99], [-8.19, 0.06, 36.99], [-6.48, 4.11, 36.77], [-6.46, 1.49, 36.77], [-6.46, 2.8, 35.9], [-5.16, 2.79, 35.12], [-7.77, 2.81, 35.12], [-4.33, 0.06, 34.96], [-1.72, 0.04, 34.96], [-3.03, 0.05, 34.18], [-3.02, 4.24, 33.32], [-3.04, 1.37, 33.31], [-4.75, 2.8, 33.1], [-8.19, 2.81, 33.1], [-6.48, 1.37, 32.88], [-6.46, 4.24, 32.88], [-6.49, 0.05, 32.0], [-5.28, 0.07, 31.11], [-7.85, 0.03, 31.31], [-4.27, 3.0, 31.12], [-1.69, 2.76, 31.06], [-3.0, 2.91, 30.28], [-3.15, 1.56, 29.48], [-2.87, 4.25, 29.45], [-4.69, -0.05, 29.09], [-8.22, -0.05, 29.29], [-7.72, 3.61, 28.42], [-6.58, 1.33, 29.02], [-6.52, 2.68, 28.12], [-5.26, 3.45, 28.5], [-6.59, 2.09, 26.73]], "largest_force_eV_per_A": 0.025}, "notes_on_the_results": {"warnings": ["The joined cell has rearranged, moving an atom of F in MgF₂ by 2.4 Å and an atom of O in InPO₄ by 1.5 Å, and another search could end elsewhere.", "The crystals have begun to react or mix, and the values include that. These atoms have lost at least half of their shortest bonds to their own crystal, and are bonded to the other: 1 F of MgF₂ (from Mg to In)."]}, "run_times": ["structure search with the learned potential PET-MAD and D3 (264 atoms): 875 s on 16 vCPUs (AMD EPYC).", "r²SCAN+rVV10 potentials and edges of a bulk crystal in our DFT code, 2 runs (6 to 12 atoms): 3 to 8 s each on 16 vCPUs (AMD EPYC).", "HSE06 band edges of a bulk crystal in our DFT code, 2 runs (6 to 12 atoms): 5 to 18 s each on 16 vCPUs (AMD EPYC, Intel Xeon).", "r²SCAN+rVV10 relaxation of a slab in our DFT code, 3 runs (120 to 264 atoms): 113 to 2,780 s each on 16 vCPUs (AMD EPYC).", "r²SCAN+rVV10 single point of a slab in our DFT code, 3 runs (120 to 264 atoms): 65 to 328 s each on 16 vCPUs (Intel Xeon)."]}